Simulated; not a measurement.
{"series": "Thermal ALD on IrSi(011) with SiH4 and then H2", "what_changes": "the metal's precursor", "about": "These values are gathered from the members' own records, and the series may have further members that aren't given here. A pair of members is compared in the methods that have both. The methods disagree on it if two put it in opposite orders, each by more than any stated margin, and it's otherwise too close to tell if one is within that margin. Signs are counted likewise. A percentage is null where the mean size is within the margin. Agreement between methods doesn't show that they're right.", "quantities": [{"quantity": "the lowest temperature at which the film grows, limited or not, in K", "methods_and_checks": ["Our own mean-field simulations of thermal ALD on one face of the film, every 25 °C from 50 to 650 °C, with rate constants from plane-wave DFT: rev-vdW-DF2's structures and vibrations, and each functional's single points. Doses are 10 Pa of the precursor for 2 s and 100 Pa of each co-reactant for 10 s. optB88-vdW is close kin to rev-vdW-DF2, and RPBE has no dispersion, which can give a molecule a false barrier to landing. The model has only the film's own surface and buries free carbon only where a quantity says so, so it can miss the decomposition that ends a real window. It assumes that by-products never return, so that an uphill cycle can run, that a dose of Si or B limits itself, and that just one layer of a compound film can react in a cycle, and mixes freely. It also assumes that H and a co-reactant's own species don't crowd the precursor's, though in DFT's layers they do. Many windows rest on that, so a note gives rev-vdW-DF2's value with shared crowding where it differs. Each cycle has its own list of steps, whose choice can change a carbon-bearing precursor's growth hundreds of times, and decide whether there is any. A full layer can jam, since a step's products need their whole size in it, which can give a false lack of growth. Growth can be very sensitive to those sizes: making one residue 7% smaller cut one cycle's a hundredfold, and giving fragments that differ only in H their own sizes, in place of one, moved some onsets by over 200 K, in several functionals alike. Growth counts as the film's where it's near its composition, the precursor doesn't go on depositing with its residues, and no one foreign solid stays favoured, with over one atom a nm² of its foreign elements on the face, through all the doses (in unlimited growth, the precursor's) of the last cycle, or of most of the last ones where they swing. One usually is after some dose, so a real film may be impure. Growth doesn't count as self-limited where a longer dose of the precursor, or of a co-reactant with Al or Zn, was found to raise the deposit steeply, to several layers. All four functionals put every checked deposition from a halide, a carbonyl or RuO4 too far uphill, by about half of its enthalpy's mean size, so a lack of growth, or etching, may be false even where they agree. This model missed our pass mark against published processes (70% of each outcome right, and temperatures within 50 K, better than guessing their median and 75% in order). So did an earlier version, whose cases guided its changes. It ran at its own doses, on flat faces, and is fitted to no case, but wasn't built blind to any. Growth counted, self-limited or not, at any temperature that the paper tried, unless one foreign solid stayed favoured. The figures are rev-vdW-DF2's. Its new cases are too few for a pass. Of 6 processes that grew the metal, it grew it in 3, but all of those are just old cases with one more dose. In 6 that grew an oxide or a nitride, it grew no metal, but nothing else either. For 7 precursors, its temperatures of decomposition were a mean 219 K from the published ones (42% of the absolute temperature; +162 K with its sign), or 120 K (23%; +40 K) if their carbon can become graphite, against 85 K for guessing their median. Many of the published ones are only upper bounds, and one is disputed. On the old cases, which are no test of the changes, it grew the metal in 19 of the 24 that did (RPBE in 4, and rev-vdW-DF2 in 2 if every adsorbate crowds every other), and wrongly in 3 of the 11 that didn't. It was off by 78 K (16%; +58 K) in 18 lowest reported temperatures of growth, against 47 K for guessing, and by 267 K (50%; +255 K) in 8 of decomposition, or 126 K (24%; +37 K) with graphite, against 86 K. Temperatures outside 50 to 650 °C count as those ends, and without graphite 9 of the 15 precursors didn't decompose below 650 °C. Most of the processes that grew the metal burn the ligands of Ru, Rh or Ir, and none confirms the model's growth from a chloride, or of a silicide or an aluminide. The model also missed our pass mark on published processes for Co, Cu, Ni, Pt, W and four nitrides, with no silicide or aluminide among them. They were listed beforehand, but the model was then changed after runs on closely related cycles, and a few weren't calculated. In rev-vdW-DF2 it grew the metal in 13 of 15 that did (7 if every adsorbate crowds every other, and 4 in RPBE), though two of those were only a Cu precursor's own decomposition. The count stayed at 13 until more of nitrogen's steps were added, which made it 14, but that came after these results had been seen, so the gain is no test. It grew the metal in just 2 of 12 more that had been set aside as poorer tests. It grew a conducting nitride in 2 of 10 that did, and only from 450 °C. Of 28 that gave an oxide, another nitride or nothing, it wrongly grew the conductor in 11 (4 with that crowding), and nothing in 14. With O₂ or O₃ as the only co-reactant, all 12 processes of Co, Cu, Ni and W really gave oxides, but it gave the metal in 7. It was off by a mean 122 K (23% of the absolute temperature; +89 K with its sign) in 11 lowest reported temperatures of growth, most of all on the nitrides, against 79 K for guessing their median. In 11 temperatures of decomposition, many only bounds and none on Cu or Ni, it was off by 264 K (51%; +264 K), or 135 K (26%; +84 K) with graphite, against 66 K. Those figures count as 650 °C the 2 that didn't grow below that, and the 7 that didn't decompose (1 with graphite)."]}, {"quantity": "the lowest temperature at which the precursor by itself goes on depositing its metal, or a carbide, nitride, oxide or phosphide of it, in K", "methods_and_checks": ["Our own mean-field simulations of thermal ALD on one face of the film, every 25 °C from 50 to 650 °C, with rate constants from plane-wave DFT: rev-vdW-DF2's structures and vibrations, and each functional's single points. Doses are 10 Pa of the precursor for 2 s and 100 Pa of each co-reactant for 10 s. optB88-vdW is close kin to rev-vdW-DF2, and RPBE has no dispersion, which can give a molecule a false barrier to landing. The model has only the film's own surface and buries free carbon only where a quantity says so, so it can miss the decomposition that ends a real window. It assumes that by-products never return, so that an uphill cycle can run, that a dose of Si or B limits itself, and that just one layer of a compound film can react in a cycle, and mixes freely. It also assumes that H and a co-reactant's own species don't crowd the precursor's, though in DFT's layers they do. Many windows rest on that, so a note gives rev-vdW-DF2's value with shared crowding where it differs. Each cycle has its own list of steps, whose choice can change a carbon-bearing precursor's growth hundreds of times, and decide whether there is any. A full layer can jam, since a step's products need their whole size in it, which can give a false lack of growth. Growth can be very sensitive to those sizes: making one residue 7% smaller cut one cycle's a hundredfold, and giving fragments that differ only in H their own sizes, in place of one, moved some onsets by over 200 K, in several functionals alike. Growth counts as the film's where it's near its composition, the precursor doesn't go on depositing with its residues, and no one foreign solid stays favoured, with over one atom a nm² of its foreign elements on the face, through all the doses (in unlimited growth, the precursor's) of the last cycle, or of most of the last ones where they swing. One usually is after some dose, so a real film may be impure. Growth doesn't count as self-limited where a longer dose of the precursor, or of a co-reactant with Al or Zn, was found to raise the deposit steeply, to several layers. All four functionals put every checked deposition from a halide, a carbonyl or RuO4 too far uphill, by about half of its enthalpy's mean size, so a lack of growth, or etching, may be false even where they agree. This model missed our pass mark against published processes (70% of each outcome right, and temperatures within 50 K, better than guessing their median and 75% in order). So did an earlier version, whose cases guided its changes. It ran at its own doses, on flat faces, and is fitted to no case, but wasn't built blind to any. Growth counted, self-limited or not, at any temperature that the paper tried, unless one foreign solid stayed favoured. The figures are rev-vdW-DF2's. Its new cases are too few for a pass. Of 6 processes that grew the metal, it grew it in 3, but all of those are just old cases with one more dose. In 6 that grew an oxide or a nitride, it grew no metal, but nothing else either. For 7 precursors, its temperatures of decomposition were a mean 219 K from the published ones (42% of the absolute temperature; +162 K with its sign), or 120 K (23%; +40 K) if their carbon can become graphite, against 85 K for guessing their median. Many of the published ones are only upper bounds, and one is disputed. On the old cases, which are no test of the changes, it grew the metal in 19 of the 24 that did (RPBE in 4, and rev-vdW-DF2 in 2 if every adsorbate crowds every other), and wrongly in 3 of the 11 that didn't. It was off by 78 K (16%; +58 K) in 18 lowest reported temperatures of growth, against 47 K for guessing, and by 267 K (50%; +255 K) in 8 of decomposition, or 126 K (24%; +37 K) with graphite, against 86 K. Temperatures outside 50 to 650 °C count as those ends, and without graphite 9 of the 15 precursors didn't decompose below 650 °C. Most of the processes that grew the metal burn the ligands of Ru, Rh or Ir, and none confirms the model's growth from a chloride, or of a silicide or an aluminide. The model also missed our pass mark on published processes for Co, Cu, Ni, Pt, W and four nitrides, with no silicide or aluminide among them. They were listed beforehand, but the model was then changed after runs on closely related cycles, and a few weren't calculated. In rev-vdW-DF2 it grew the metal in 13 of 15 that did (7 if every adsorbate crowds every other, and 4 in RPBE), though two of those were only a Cu precursor's own decomposition. The count stayed at 13 until more of nitrogen's steps were added, which made it 14, but that came after these results had been seen, so the gain is no test. It grew the metal in just 2 of 12 more that had been set aside as poorer tests. It grew a conducting nitride in 2 of 10 that did, and only from 450 °C. Of 28 that gave an oxide, another nitride or nothing, it wrongly grew the conductor in 11 (4 with that crowding), and nothing in 14. With O₂ or O₃ as the only co-reactant, all 12 processes of Co, Cu, Ni and W really gave oxides, but it gave the metal in 7. It was off by a mean 122 K (23% of the absolute temperature; +89 K with its sign) in 11 lowest reported temperatures of growth, most of all on the nitrides, against 79 K for guessing their median. In 11 temperatures of decomposition, many only bounds and none on Cu or Ni, it was off by 264 K (51%; +264 K), or 135 K (26%; +84 K) with graphite, against 66 K. Those figures count as 650 °C the 2 that didn't grow below that, and the 7 that didn't decompose (1 with graphite)."], "members": [{"member": "Ir(C2H4)2Cp", "note": "No temperature can be given in RPBE. Any metal from the precursor by itself grows at this compound face's rates, though it would soon cover the face, so such growth may be false. The precursor's carbon has no sink in the model's main runs, so any that stays shuts the face, and limits the growth by assumption. A lack of deposition by the precursor alone, or a window's upper end, is therefore no sign that it's stable. In the other limit, if its carbon can also become graphite with no barrier, which may be too easy, the precursor alone first goes on depositing at 400 °C in rev-vdW-DF2. Only bare C atoms and chains become graphite, so any other fragments can jam the face, and delay that by over 100 K.", "rev-vdW-DF2": 723.0, "r²SCAN+rVV10": 748.0, "optB88-vdW": 698.0}, {"member": "Ir(CH2CHCH2)(CO)3", "note": "Any metal from the precursor by itself grows at this compound face's rates, though it would soon cover the face, so such growth may be false. The precursor's carbon has no sink in the model's main runs, so any that stays shuts the face, and limits the growth by assumption. A lack of deposition by the precursor alone, or a window's upper end, is therefore no sign that it's stable. In the other limit, if its carbon can also become graphite with no barrier, which may be too easy, the precursor alone first goes on depositing at 225 °C in rev-vdW-DF2. Only bare C atoms and chains become graphite, so any other fragments can jam the face, and delay that by over 100 K.", "rev-vdW-DF2": 498.0, "optB88-vdW": 498.0}, {"member": "Ir(CH2CHCH2)3", "note": "No temperature can be given in RPBE. Any metal from the precursor by itself grows at this compound face's rates, though it would soon cover the face, so such growth may be false. The precursor's carbon has no sink in the model's main runs, so any that stays shuts the face, and limits the growth by assumption. A lack of deposition by the precursor alone, or a window's upper end, is therefore no sign that it's stable. In the other limit, if its carbon can also become graphite with no barrier, which may be too easy, the precursor alone first goes on depositing at 225 °C in rev-vdW-DF2. Only bare C atoms and chains become graphite, so any other fragments can jam the face, and delay that by over 100 K.", "rev-vdW-DF2": 498.0}, {"member": "Ir(EtCp)(cod)", "note": "No temperature can be given in rev-vdW-DF2, r²SCAN+rVV10 and RPBE. Any metal from the precursor by itself grows at this compound face's rates, though it would soon cover the face, so such growth may be false. The precursor's carbon has no sink in the model's main runs, so any that stays shuts the face, and limits the growth by assumption. A lack of deposition by the precursor alone, or a window's upper end, is therefore no sign that it's stable. In the other limit, if its carbon can also become graphite with no barrier, which may be too easy, the precursor alone first goes on depositing at 500 °C in rev-vdW-DF2. Only bare C atoms and chains become graphite, so any other fragments can jam the face, and delay that by over 100 K.", "optB88-vdW": 798.0}, {"member": "Ir(Me-amd)(CO)2", "note": "Any metal from the precursor by itself grows at this compound face's rates, though it would soon cover the face, so such growth may be false. As the precursor lands, a ligand already lets go of much of its hold on the metal, so its binding includes that, and its first barriers aren't those of the whole molecule. Whether a search finds such a form is partly chance, and can make similar precursors' binding differ by over 2 eV. The precursor's carbon has no sink in the model's main runs, so any that stays shuts the face, and limits the growth by assumption. A lack of deposition by the precursor alone, or a window's upper end, is therefore no sign that it's stable. In the other limit, if its carbon can also become graphite with no barrier, which may be too easy, the precursor alone first goes on depositing at 225 °C in rev-vdW-DF2. Only bare C atoms and chains become graphite, so any other fragments can jam the face, and delay that by over 100 K.", "rev-vdW-DF2": 498.0, "r²SCAN+rVV10": 573.0, "optB88-vdW": 448.0, "RPBE": 448.0}, {"member": "Ir(acac)(CO)2", "note": "No temperature can be given in r²SCAN+rVV10, optB88-vdW and RPBE. With shared crowding, 873 K. Any metal from the precursor by itself grows at this compound face's rates, though it would soon cover the face, so such growth may be false. As the precursor lands, a ligand already lets go of much of its hold on the metal, so its binding includes that, and its first barriers aren't those of the whole molecule. Whether a search finds such a form is partly chance, and can make similar precursors' binding differ by over 2 eV. The precursor's carbon has no sink in the model's main runs, so any that stays shuts the face, and limits the growth by assumption. A lack of deposition by the precursor alone, or a window's upper end, is therefore no sign that it's stable. In the other limit, if its carbon can also become graphite with no barrier, which may be too easy, the precursor alone first goes on depositing at 550 °C in rev-vdW-DF2. Only bare C atoms and chains become graphite, so any other fragments can jam the face, and delay that by over 100 K. Near or below the simulated amounts of O*, DFT's layers rebuild the face or react, so their saturation is unsure, and a real face may go on reacting.", "rev-vdW-DF2": 823.0}, {"member": "Ir(acac)3", "note": "No temperature can be given in RPBE. Any metal from the precursor by itself grows at this compound face's rates, though it would soon cover the face, so such growth may be false. The precursor's carbon has no sink in the model's main runs, so any that stays shuts the face, and limits the growth by assumption. A lack of deposition by the precursor alone, or a window's upper end, is therefore no sign that it's stable. In the other limit, if its carbon can also become graphite with no barrier, which may be too easy, the precursor alone first goes on depositing at 250 °C in rev-vdW-DF2. Only bare C atoms and chains become graphite, so any other fragments can jam the face, and delay that by over 100 K.", "r²SCAN+rVV10": 598.0, "optB88-vdW": 623.0}, {"member": "IrCl(CO)3", "note": "Any metal from the precursor by itself grows at this compound face's rates, though it would soon cover the face, so such growth may be false. The precursor's carbon has no sink in the model's main runs, so any that stays shuts the face, and limits the growth by assumption. A lack of deposition by the precursor alone, or a window's upper end, is therefore no sign that it's stable. In the other limit, if its carbon can also become graphite with no barrier, which may be too easy, the precursor alone first goes on depositing at 325 °C in rev-vdW-DF2. Only bare C atoms and chains become graphite, so any other fragments can jam the face, and delay that by over 100 K. ", "rev-vdW-DF2": 598.0, "r²SCAN+rVV10": 623.0, "optB88-vdW": 623.0, "RPBE": 673.0}, {"member": "IrCl3", "note": "Any metal from the precursor by itself grows at this compound face's rates, though it would soon cover the face, so such growth may be false. In rev-vdW-DF2, if it is as volatile as IrI3, IrCl3's dose is over 10,000 times its vapour pressure at 50 to 600 °C, so it would probably just condense there. The model doesn't let it, so any growth there may be false. Near or below the simulated amounts of Cl*, DFT's layers rebuild the face or react, so their saturation is unsure, and a real face may go on reacting.", "rev-vdW-DF2": 448.0, "r²SCAN+rVV10": 473.0, "optB88-vdW": 473.0, "RPBE": 373.0}, {"member": "IrCp(CO)2", "note": "With shared crowding, 673 K. Any metal from the precursor by itself grows at this compound face's rates, though it would soon cover the face, so such growth may be false. As the precursor lands, a ligand already lets go of much of its hold on the metal, so its binding includes that, and its first barriers aren't those of the whole molecule. Whether a search finds such a form is partly chance, and can make similar precursors' binding differ by over 2 eV. The precursor's carbon has no sink in the model's main runs, so any that stays shuts the face, and limits the growth by assumption. A lack of deposition by the precursor alone, or a window's upper end, is therefore no sign that it's stable. In the other limit, if its carbon can also become graphite with no barrier, which may be too easy, the precursor alone first goes on depositing at 350 °C in rev-vdW-DF2. Only bare C atoms and chains become graphite, so any other fragments can jam the face, and delay that by over 100 K.", "rev-vdW-DF2": 648.0, "r²SCAN+rVV10": 723.0, "optB88-vdW": 648.0, "RPBE": 698.0}, {"member": "IrF6", "note": "None up to 923 K in rev-vdW-DF2, r²SCAN+rVV10, optB88-vdW and RPBE. Near or below the simulated amounts of F*, DFT's layers rebuild the face or react, so their saturation is unsure, and a real face may go on reacting."}, {"member": "IrH(PF3)4", "note": "None up to 923 K in RPBE. With shared crowding, 873 K. Any metal from the precursor by itself grows at this compound face's rates, though it would soon cover the face, so such growth may be false. Near or below the simulated amounts of P*, DFT's layers rebuild the face or react, so their saturation is unsure, and a real face may go on reacting.", "rev-vdW-DF2": 898.0, "r²SCAN+rVV10": 923.0, "optB88-vdW": 873.0}]}, {"quantity": "the lowest temperature at which one dose of the precursor by itself leaves a C atom a nm² in broken ligands, in K", "methods_and_checks": ["Our own mean-field simulations of thermal ALD on one face of the film, every 25 °C from 50 to 650 °C, with rate constants from plane-wave DFT: rev-vdW-DF2's structures and vibrations, and each functional's single points. Doses are 10 Pa of the precursor for 2 s and 100 Pa of each co-reactant for 10 s. optB88-vdW is close kin to rev-vdW-DF2, and RPBE has no dispersion, which can give a molecule a false barrier to landing. The model has only the film's own surface and buries free carbon only where a quantity says so, so it can miss the decomposition that ends a real window. It assumes that by-products never return, so that an uphill cycle can run, that a dose of Si or B limits itself, and that just one layer of a compound film can react in a cycle, and mixes freely. It also assumes that H and a co-reactant's own species don't crowd the precursor's, though in DFT's layers they do. Many windows rest on that, so a note gives rev-vdW-DF2's value with shared crowding where it differs. Each cycle has its own list of steps, whose choice can change a carbon-bearing precursor's growth hundreds of times, and decide whether there is any. A full layer can jam, since a step's products need their whole size in it, which can give a false lack of growth. Growth can be very sensitive to those sizes: making one residue 7% smaller cut one cycle's a hundredfold, and giving fragments that differ only in H their own sizes, in place of one, moved some onsets by over 200 K, in several functionals alike. Growth counts as the film's where it's near its composition, the precursor doesn't go on depositing with its residues, and no one foreign solid stays favoured, with over one atom a nm² of its foreign elements on the face, through all the doses (in unlimited growth, the precursor's) of the last cycle, or of most of the last ones where they swing. One usually is after some dose, so a real film may be impure. Growth doesn't count as self-limited where a longer dose of the precursor, or of a co-reactant with Al or Zn, was found to raise the deposit steeply, to several layers. All four functionals put every checked deposition from a halide, a carbonyl or RuO4 too far uphill, by about half of its enthalpy's mean size, so a lack of growth, or etching, may be false even where they agree. This model missed our pass mark against published processes (70% of each outcome right, and temperatures within 50 K, better than guessing their median and 75% in order). So did an earlier version, whose cases guided its changes. It ran at its own doses, on flat faces, and is fitted to no case, but wasn't built blind to any. Growth counted, self-limited or not, at any temperature that the paper tried, unless one foreign solid stayed favoured. The figures are rev-vdW-DF2's. Its new cases are too few for a pass. Of 6 processes that grew the metal, it grew it in 3, but all of those are just old cases with one more dose. In 6 that grew an oxide or a nitride, it grew no metal, but nothing else either. For 7 precursors, its temperatures of decomposition were a mean 219 K from the published ones (42% of the absolute temperature; +162 K with its sign), or 120 K (23%; +40 K) if their carbon can become graphite, against 85 K for guessing their median. Many of the published ones are only upper bounds, and one is disputed. On the old cases, which are no test of the changes, it grew the metal in 19 of the 24 that did (RPBE in 4, and rev-vdW-DF2 in 2 if every adsorbate crowds every other), and wrongly in 3 of the 11 that didn't. It was off by 78 K (16%; +58 K) in 18 lowest reported temperatures of growth, against 47 K for guessing, and by 267 K (50%; +255 K) in 8 of decomposition, or 126 K (24%; +37 K) with graphite, against 86 K. Temperatures outside 50 to 650 °C count as those ends, and without graphite 9 of the 15 precursors didn't decompose below 650 °C. Most of the processes that grew the metal burn the ligands of Ru, Rh or Ir, and none confirms the model's growth from a chloride, or of a silicide or an aluminide. The model also missed our pass mark on published processes for Co, Cu, Ni, Pt, W and four nitrides, with no silicide or aluminide among them. They were listed beforehand, but the model was then changed after runs on closely related cycles, and a few weren't calculated. In rev-vdW-DF2 it grew the metal in 13 of 15 that did (7 if every adsorbate crowds every other, and 4 in RPBE), though two of those were only a Cu precursor's own decomposition. The count stayed at 13 until more of nitrogen's steps were added, which made it 14, but that came after these results had been seen, so the gain is no test. It grew the metal in just 2 of 12 more that had been set aside as poorer tests. It grew a conducting nitride in 2 of 10 that did, and only from 450 °C. Of 28 that gave an oxide, another nitride or nothing, it wrongly grew the conductor in 11 (4 with that crowding), and nothing in 14. With O₂ or O₃ as the only co-reactant, all 12 processes of Co, Cu, Ni and W really gave oxides, but it gave the metal in 7. It was off by a mean 122 K (23% of the absolute temperature; +89 K with its sign) in 11 lowest reported temperatures of growth, most of all on the nitrides, against 79 K for guessing their median. In 11 temperatures of decomposition, many only bounds and none on Cu or Ni, it was off by 264 K (51%; +264 K), or 135 K (26%; +84 K) with graphite, against 66 K. Those figures count as 650 °C the 2 that didn't grow below that, and the 7 that didn't decompose (1 with graphite)."], "members": [{"member": "Ir(C2H4)2Cp", "note": "None up to 923 K in RPBE. Perhaps lower in r²SCAN+rVV10. Any metal from the precursor by itself grows at this compound face's rates, though it would soon cover the face, so such growth may be false. The precursor's carbon has no sink in the model's main runs, so any that stays shuts the face, and limits the growth by assumption. A lack of deposition by the precursor alone, or a window's upper end, is therefore no sign that it's stable. In the other limit, if its carbon can also become graphite with no barrier, which may be too easy, the precursor alone first goes on depositing at 400 °C in rev-vdW-DF2. Only bare C atoms and chains become graphite, so any other fragments can jam the face, and delay that by over 100 K.", "r²SCAN+rVV10": 323.0, "optB88-vdW": 498.0}, {"member": "Ir(CH2CHCH2)(CO)3", "note": "Perhaps lower in rev-vdW-DF2, r²SCAN+rVV10, optB88-vdW and RPBE. Any metal from the precursor by itself grows at this compound face's rates, though it would soon cover the face, so such growth may be false. The precursor's carbon has no sink in the model's main runs, so any that stays shuts the face, and limits the growth by assumption. A lack of deposition by the precursor alone, or a window's upper end, is therefore no sign that it's stable. In the other limit, if its carbon can also become graphite with no barrier, which may be too easy, the precursor alone first goes on depositing at 225 °C in rev-vdW-DF2. Only bare C atoms and chains become graphite, so any other fragments can jam the face, and delay that by over 100 K.", "rev-vdW-DF2": 323.0, "r²SCAN+rVV10": 323.0, "optB88-vdW": 323.0, "RPBE": 323.0}, {"member": "Ir(CH2CHCH2)3", "note": "None up to 923 K in RPBE. Perhaps lower in rev-vdW-DF2, r²SCAN+rVV10 and optB88-vdW. Any metal from the precursor by itself grows at this compound face's rates, though it would soon cover the face, so such growth may be false. The precursor's carbon has no sink in the model's main runs, so any that stays shuts the face, and limits the growth by assumption. A lack of deposition by the precursor alone, or a window's upper end, is therefore no sign that it's stable. In the other limit, if its carbon can also become graphite with no barrier, which may be too easy, the precursor alone first goes on depositing at 225 °C in rev-vdW-DF2. Only bare C atoms and chains become graphite, so any other fragments can jam the face, and delay that by over 100 K.", "rev-vdW-DF2": 323.0, "r²SCAN+rVV10": 323.0, "optB88-vdW": 323.0}, {"member": "Ir(EtCp)(cod)", "note": "None up to 923 K in RPBE. Perhaps lower in rev-vdW-DF2, r²SCAN+rVV10 and optB88-vdW. Any metal from the precursor by itself grows at this compound face's rates, though it would soon cover the face, so such growth may be false. The precursor's carbon has no sink in the model's main runs, so any that stays shuts the face, and limits the growth by assumption. A lack of deposition by the precursor alone, or a window's upper end, is therefore no sign that it's stable. In the other limit, if its carbon can also become graphite with no barrier, which may be too easy, the precursor alone first goes on depositing at 500 °C in rev-vdW-DF2. Only bare C atoms and chains become graphite, so any other fragments can jam the face, and delay that by over 100 K.", "rev-vdW-DF2": 323.0, "r²SCAN+rVV10": 323.0, "optB88-vdW": 323.0}, {"member": "Ir(Me-amd)(CO)2", "note": "Perhaps lower in rev-vdW-DF2, r²SCAN+rVV10 and optB88-vdW. Any metal from the precursor by itself grows at this compound face's rates, though it would soon cover the face, so such growth may be false. As the precursor lands, a ligand already lets go of much of its hold on the metal, so its binding includes that, and its first barriers aren't those of the whole molecule. Whether a search finds such a form is partly chance, and can make similar precursors' binding differ by over 2 eV. The precursor's carbon has no sink in the model's main runs, so any that stays shuts the face, and limits the growth by assumption. A lack of deposition by the precursor alone, or a window's upper end, is therefore no sign that it's stable. In the other limit, if its carbon can also become graphite with no barrier, which may be too easy, the precursor alone first goes on depositing at 225 °C in rev-vdW-DF2. Only bare C atoms and chains become graphite, so any other fragments can jam the face, and delay that by over 100 K.", "rev-vdW-DF2": 323.0, "r²SCAN+rVV10": 323.0, "optB88-vdW": 323.0, "RPBE": 373.0}, {"member": "Ir(acac)(CO)2", "note": "Perhaps lower in rev-vdW-DF2, r²SCAN+rVV10, optB88-vdW and RPBE. Any metal from the precursor by itself grows at this compound face's rates, though it would soon cover the face, so such growth may be false. As the precursor lands, a ligand already lets go of much of its hold on the metal, so its binding includes that, and its first barriers aren't those of the whole molecule. Whether a search finds such a form is partly chance, and can make similar precursors' binding differ by over 2 eV. The precursor's carbon has no sink in the model's main runs, so any that stays shuts the face, and limits the growth by assumption. A lack of deposition by the precursor alone, or a window's upper end, is therefore no sign that it's stable. In the other limit, if its carbon can also become graphite with no barrier, which may be too easy, the precursor alone first goes on depositing at 550 °C in rev-vdW-DF2. Only bare C atoms and chains become graphite, so any other fragments can jam the face, and delay that by over 100 K. Near or below the simulated amounts of O*, DFT's layers rebuild the face or react, so their saturation is unsure, and a real face may go on reacting.", "rev-vdW-DF2": 323.0, "r²SCAN+rVV10": 323.0, "optB88-vdW": 323.0, "RPBE": 323.0}, {"member": "Ir(acac)3", "note": "None up to 923 K in RPBE. Any metal from the precursor by itself grows at this compound face's rates, though it would soon cover the face, so such growth may be false. The precursor's carbon has no sink in the model's main runs, so any that stays shuts the face, and limits the growth by assumption. A lack of deposition by the precursor alone, or a window's upper end, is therefore no sign that it's stable. In the other limit, if its carbon can also become graphite with no barrier, which may be too easy, the precursor alone first goes on depositing at 250 °C in rev-vdW-DF2. Only bare C atoms and chains become graphite, so any other fragments can jam the face, and delay that by over 100 K.", "rev-vdW-DF2": 373.0, "r²SCAN+rVV10": 348.0, "optB88-vdW": 423.0}, {"member": "IrCl(CO)3", "note": "None up to 923 K in rev-vdW-DF2, r²SCAN+rVV10, optB88-vdW and RPBE. Any metal from the precursor by itself grows at this compound face's rates, though it would soon cover the face, so such growth may be false. The precursor's carbon has no sink in the model's main runs, so any that stays shuts the face, and limits the growth by assumption. A lack of deposition by the precursor alone, or a window's upper end, is therefore no sign that it's stable. In the other limit, if its carbon can also become graphite with no barrier, which may be too easy, the precursor alone first goes on depositing at 325 °C in rev-vdW-DF2. Only bare C atoms and chains become graphite, so any other fragments can jam the face, and delay that by over 100 K. "}, {"member": "IrCp(CO)2", "note": "Perhaps lower in rev-vdW-DF2, r²SCAN+rVV10 and optB88-vdW. With shared crowding, 473 K. Any metal from the precursor by itself grows at this compound face's rates, though it would soon cover the face, so such growth may be false. As the precursor lands, a ligand already lets go of much of its hold on the metal, so its binding includes that, and its first barriers aren't those of the whole molecule. Whether a search finds such a form is partly chance, and can make similar precursors' binding differ by over 2 eV. The precursor's carbon has no sink in the model's main runs, so any that stays shuts the face, and limits the growth by assumption. A lack of deposition by the precursor alone, or a window's upper end, is therefore no sign that it's stable. In the other limit, if its carbon can also become graphite with no barrier, which may be too easy, the precursor alone first goes on depositing at 350 °C in rev-vdW-DF2. Only bare C atoms and chains become graphite, so any other fragments can jam the face, and delay that by over 100 K.", "rev-vdW-DF2": 323.0, "r²SCAN+rVV10": 323.0, "optB88-vdW": 323.0, "RPBE": 348.0}]}, {"quantity": "the lowest temperature at which the precursor by itself goes on depositing if its carbon can also become graphite with no barrier, in K", "methods_and_checks": ["Our own mean-field simulations of thermal ALD on one face of the film, every 25 °C from 50 to 650 °C, with rate constants from plane-wave DFT: rev-vdW-DF2's structures and vibrations, and each functional's single points. Doses are 10 Pa of the precursor for 2 s and 100 Pa of each co-reactant for 10 s. optB88-vdW is close kin to rev-vdW-DF2, and RPBE has no dispersion, which can give a molecule a false barrier to landing. The model has only the film's own surface and buries free carbon only where a quantity says so, so it can miss the decomposition that ends a real window. It assumes that by-products never return, so that an uphill cycle can run, that a dose of Si or B limits itself, and that just one layer of a compound film can react in a cycle, and mixes freely. It also assumes that H and a co-reactant's own species don't crowd the precursor's, though in DFT's layers they do. Many windows rest on that, so a note gives rev-vdW-DF2's value with shared crowding where it differs. Each cycle has its own list of steps, whose choice can change a carbon-bearing precursor's growth hundreds of times, and decide whether there is any. A full layer can jam, since a step's products need their whole size in it, which can give a false lack of growth. Growth can be very sensitive to those sizes: making one residue 7% smaller cut one cycle's a hundredfold, and giving fragments that differ only in H their own sizes, in place of one, moved some onsets by over 200 K, in several functionals alike. Growth counts as the film's where it's near its composition, the precursor doesn't go on depositing with its residues, and no one foreign solid stays favoured, with over one atom a nm² of its foreign elements on the face, through all the doses (in unlimited growth, the precursor's) of the last cycle, or of most of the last ones where they swing. One usually is after some dose, so a real film may be impure. Growth doesn't count as self-limited where a longer dose of the precursor, or of a co-reactant with Al or Zn, was found to raise the deposit steeply, to several layers. All four functionals put every checked deposition from a halide, a carbonyl or RuO4 too far uphill, by about half of its enthalpy's mean size, so a lack of growth, or etching, may be false even where they agree. This model missed our pass mark against published processes (70% of each outcome right, and temperatures within 50 K, better than guessing their median and 75% in order). So did an earlier version, whose cases guided its changes. It ran at its own doses, on flat faces, and is fitted to no case, but wasn't built blind to any. Growth counted, self-limited or not, at any temperature that the paper tried, unless one foreign solid stayed favoured. The figures are rev-vdW-DF2's. Its new cases are too few for a pass. Of 6 processes that grew the metal, it grew it in 3, but all of those are just old cases with one more dose. In 6 that grew an oxide or a nitride, it grew no metal, but nothing else either. For 7 precursors, its temperatures of decomposition were a mean 219 K from the published ones (42% of the absolute temperature; +162 K with its sign), or 120 K (23%; +40 K) if their carbon can become graphite, against 85 K for guessing their median. Many of the published ones are only upper bounds, and one is disputed. On the old cases, which are no test of the changes, it grew the metal in 19 of the 24 that did (RPBE in 4, and rev-vdW-DF2 in 2 if every adsorbate crowds every other), and wrongly in 3 of the 11 that didn't. It was off by 78 K (16%; +58 K) in 18 lowest reported temperatures of growth, against 47 K for guessing, and by 267 K (50%; +255 K) in 8 of decomposition, or 126 K (24%; +37 K) with graphite, against 86 K. Temperatures outside 50 to 650 °C count as those ends, and without graphite 9 of the 15 precursors didn't decompose below 650 °C. Most of the processes that grew the metal burn the ligands of Ru, Rh or Ir, and none confirms the model's growth from a chloride, or of a silicide or an aluminide. The model also missed our pass mark on published processes for Co, Cu, Ni, Pt, W and four nitrides, with no silicide or aluminide among them. They were listed beforehand, but the model was then changed after runs on closely related cycles, and a few weren't calculated. In rev-vdW-DF2 it grew the metal in 13 of 15 that did (7 if every adsorbate crowds every other, and 4 in RPBE), though two of those were only a Cu precursor's own decomposition. The count stayed at 13 until more of nitrogen's steps were added, which made it 14, but that came after these results had been seen, so the gain is no test. It grew the metal in just 2 of 12 more that had been set aside as poorer tests. It grew a conducting nitride in 2 of 10 that did, and only from 450 °C. Of 28 that gave an oxide, another nitride or nothing, it wrongly grew the conductor in 11 (4 with that crowding), and nothing in 14. With O₂ or O₃ as the only co-reactant, all 12 processes of Co, Cu, Ni and W really gave oxides, but it gave the metal in 7. It was off by a mean 122 K (23% of the absolute temperature; +89 K with its sign) in 11 lowest reported temperatures of growth, most of all on the nitrides, against 79 K for guessing their median. In 11 temperatures of decomposition, many only bounds and none on Cu or Ni, it was off by 264 K (51%; +264 K), or 135 K (26%; +84 K) with graphite, against 66 K. Those figures count as 650 °C the 2 that didn't grow below that, and the 7 that didn't decompose (1 with graphite)."], "members": [{"member": "Ir(C2H4)2Cp", "note": "No temperature can be given in RPBE. Any metal from the precursor by itself grows at this compound face's rates, though it would soon cover the face, so such growth may be false. The precursor's carbon has no sink in the model's main runs, so any that stays shuts the face, and limits the growth by assumption. A lack of deposition by the precursor alone, or a window's upper end, is therefore no sign that it's stable. In the other limit, if its carbon can also become graphite with no barrier, which may be too easy, the precursor alone first goes on depositing at 400 °C in rev-vdW-DF2. Only bare C atoms and chains become graphite, so any other fragments can jam the face, and delay that by over 100 K.", "rev-vdW-DF2": 673.0, "r²SCAN+rVV10": 723.0, "optB88-vdW": 673.0}, {"member": "Ir(CH2CHCH2)(CO)3", "note": "Any metal from the precursor by itself grows at this compound face's rates, though it would soon cover the face, so such growth may be false. The precursor's carbon has no sink in the model's main runs, so any that stays shuts the face, and limits the growth by assumption. A lack of deposition by the precursor alone, or a window's upper end, is therefore no sign that it's stable. In the other limit, if its carbon can also become graphite with no barrier, which may be too easy, the precursor alone first goes on depositing at 225 °C in rev-vdW-DF2. Only bare C atoms and chains become graphite, so any other fragments can jam the face, and delay that by over 100 K.", "rev-vdW-DF2": 498.0, "optB88-vdW": 498.0}, {"member": "Ir(CH2CHCH2)3", "note": "No temperature can be given in RPBE. Any metal from the precursor by itself grows at this compound face's rates, though it would soon cover the face, so such growth may be false. The precursor's carbon has no sink in the model's main runs, so any that stays shuts the face, and limits the growth by assumption. A lack of deposition by the precursor alone, or a window's upper end, is therefore no sign that it's stable. In the other limit, if its carbon can also become graphite with no barrier, which may be too easy, the precursor alone first goes on depositing at 225 °C in rev-vdW-DF2. Only bare C atoms and chains become graphite, so any other fragments can jam the face, and delay that by over 100 K.", "rev-vdW-DF2": 498.0}, {"member": "Ir(EtCp)(cod)", "note": "No temperature can be given in RPBE. Any metal from the precursor by itself grows at this compound face's rates, though it would soon cover the face, so such growth may be false. The precursor's carbon has no sink in the model's main runs, so any that stays shuts the face, and limits the growth by assumption. A lack of deposition by the precursor alone, or a window's upper end, is therefore no sign that it's stable. In the other limit, if its carbon can also become graphite with no barrier, which may be too easy, the precursor alone first goes on depositing at 500 °C in rev-vdW-DF2. Only bare C atoms and chains become graphite, so any other fragments can jam the face, and delay that by over 100 K.", "rev-vdW-DF2": 773.0, "r²SCAN+rVV10": 798.0, "optB88-vdW": 773.0}, {"member": "Ir(Me-amd)(CO)2", "note": "Any metal from the precursor by itself grows at this compound face's rates, though it would soon cover the face, so such growth may be false. As the precursor lands, a ligand already lets go of much of its hold on the metal, so its binding includes that, and its first barriers aren't those of the whole molecule. Whether a search finds such a form is partly chance, and can make similar precursors' binding differ by over 2 eV. The precursor's carbon has no sink in the model's main runs, so any that stays shuts the face, and limits the growth by assumption. A lack of deposition by the precursor alone, or a window's upper end, is therefore no sign that it's stable. In the other limit, if its carbon can also become graphite with no barrier, which may be too easy, the precursor alone first goes on depositing at 225 °C in rev-vdW-DF2. Only bare C atoms and chains become graphite, so any other fragments can jam the face, and delay that by over 100 K.", "rev-vdW-DF2": 498.0, "r²SCAN+rVV10": 573.0, "optB88-vdW": 448.0, "RPBE": 448.0}, {"member": "Ir(acac)(CO)2", "note": "No temperature can be given in r²SCAN+rVV10, optB88-vdW and RPBE. With shared crowding, 873 K. Any metal from the precursor by itself grows at this compound face's rates, though it would soon cover the face, so such growth may be false. As the precursor lands, a ligand already lets go of much of its hold on the metal, so its binding includes that, and its first barriers aren't those of the whole molecule. Whether a search finds such a form is partly chance, and can make similar precursors' binding differ by over 2 eV. The precursor's carbon has no sink in the model's main runs, so any that stays shuts the face, and limits the growth by assumption. A lack of deposition by the precursor alone, or a window's upper end, is therefore no sign that it's stable. In the other limit, if its carbon can also become graphite with no barrier, which may be too easy, the precursor alone first goes on depositing at 550 °C in rev-vdW-DF2. Only bare C atoms and chains become graphite, so any other fragments can jam the face, and delay that by over 100 K. Near or below the simulated amounts of O*, DFT's layers rebuild the face or react, so their saturation is unsure, and a real face may go on reacting.", "rev-vdW-DF2": 823.0}, {"member": "Ir(acac)3", "note": "No temperature can be given in RPBE. Any metal from the precursor by itself grows at this compound face's rates, though it would soon cover the face, so such growth may be false. The precursor's carbon has no sink in the model's main runs, so any that stays shuts the face, and limits the growth by assumption. A lack of deposition by the precursor alone, or a window's upper end, is therefore no sign that it's stable. In the other limit, if its carbon can also become graphite with no barrier, which may be too easy, the precursor alone first goes on depositing at 250 °C in rev-vdW-DF2. Only bare C atoms and chains become graphite, so any other fragments can jam the face, and delay that by over 100 K.", "r²SCAN+rVV10": 598.0, "optB88-vdW": 623.0}, {"member": "IrCl(CO)3", "note": "Any metal from the precursor by itself grows at this compound face's rates, though it would soon cover the face, so such growth may be false. The precursor's carbon has no sink in the model's main runs, so any that stays shuts the face, and limits the growth by assumption. A lack of deposition by the precursor alone, or a window's upper end, is therefore no sign that it's stable. In the other limit, if its carbon can also become graphite with no barrier, which may be too easy, the precursor alone first goes on depositing at 325 °C in rev-vdW-DF2. Only bare C atoms and chains become graphite, so any other fragments can jam the face, and delay that by over 100 K. ", "rev-vdW-DF2": 598.0, "r²SCAN+rVV10": 623.0, "optB88-vdW": 623.0, "RPBE": 673.0}, {"member": "IrCp(CO)2", "note": "With shared crowding, 648 K. Any metal from the precursor by itself grows at this compound face's rates, though it would soon cover the face, so such growth may be false. As the precursor lands, a ligand already lets go of much of its hold on the metal, so its binding includes that, and its first barriers aren't those of the whole molecule. Whether a search finds such a form is partly chance, and can make similar precursors' binding differ by over 2 eV. The precursor's carbon has no sink in the model's main runs, so any that stays shuts the face, and limits the growth by assumption. A lack of deposition by the precursor alone, or a window's upper end, is therefore no sign that it's stable. In the other limit, if its carbon can also become graphite with no barrier, which may be too easy, the precursor alone first goes on depositing at 350 °C in rev-vdW-DF2. Only bare C atoms and chains become graphite, so any other fragments can jam the face, and delay that by over 100 K.", "rev-vdW-DF2": 623.0, "r²SCAN+rVV10": 673.0, "optB88-vdW": 623.0, "RPBE": 723.0}]}, {"quantity": "the width of the film's window of self-limited growth up to 400 °C, in K (25 for each temperature in it)", "methods_and_checks": ["Our own mean-field simulations of thermal ALD on one face of the film, every 25 °C from 50 to 650 °C, with rate constants from plane-wave DFT: rev-vdW-DF2's structures and vibrations, and each functional's single points. Doses are 10 Pa of the precursor for 2 s and 100 Pa of each co-reactant for 10 s. optB88-vdW is close kin to rev-vdW-DF2, and RPBE has no dispersion, which can give a molecule a false barrier to landing. The model has only the film's own surface and buries free carbon only where a quantity says so, so it can miss the decomposition that ends a real window. It assumes that by-products never return, so that an uphill cycle can run, that a dose of Si or B limits itself, and that just one layer of a compound film can react in a cycle, and mixes freely. It also assumes that H and a co-reactant's own species don't crowd the precursor's, though in DFT's layers they do. Many windows rest on that, so a note gives rev-vdW-DF2's value with shared crowding where it differs. Each cycle has its own list of steps, whose choice can change a carbon-bearing precursor's growth hundreds of times, and decide whether there is any. A full layer can jam, since a step's products need their whole size in it, which can give a false lack of growth. Growth can be very sensitive to those sizes: making one residue 7% smaller cut one cycle's a hundredfold, and giving fragments that differ only in H their own sizes, in place of one, moved some onsets by over 200 K, in several functionals alike. Growth counts as the film's where it's near its composition, the precursor doesn't go on depositing with its residues, and no one foreign solid stays favoured, with over one atom a nm² of its foreign elements on the face, through all the doses (in unlimited growth, the precursor's) of the last cycle, or of most of the last ones where they swing. One usually is after some dose, so a real film may be impure. Growth doesn't count as self-limited where a longer dose of the precursor, or of a co-reactant with Al or Zn, was found to raise the deposit steeply, to several layers. All four functionals put every checked deposition from a halide, a carbonyl or RuO4 too far uphill, by about half of its enthalpy's mean size, so a lack of growth, or etching, may be false even where they agree. This model missed our pass mark against published processes (70% of each outcome right, and temperatures within 50 K, better than guessing their median and 75% in order). So did an earlier version, whose cases guided its changes. It ran at its own doses, on flat faces, and is fitted to no case, but wasn't built blind to any. Growth counted, self-limited or not, at any temperature that the paper tried, unless one foreign solid stayed favoured. The figures are rev-vdW-DF2's. Its new cases are too few for a pass. Of 6 processes that grew the metal, it grew it in 3, but all of those are just old cases with one more dose. In 6 that grew an oxide or a nitride, it grew no metal, but nothing else either. For 7 precursors, its temperatures of decomposition were a mean 219 K from the published ones (42% of the absolute temperature; +162 K with its sign), or 120 K (23%; +40 K) if their carbon can become graphite, against 85 K for guessing their median. Many of the published ones are only upper bounds, and one is disputed. On the old cases, which are no test of the changes, it grew the metal in 19 of the 24 that did (RPBE in 4, and rev-vdW-DF2 in 2 if every adsorbate crowds every other), and wrongly in 3 of the 11 that didn't. It was off by 78 K (16%; +58 K) in 18 lowest reported temperatures of growth, against 47 K for guessing, and by 267 K (50%; +255 K) in 8 of decomposition, or 126 K (24%; +37 K) with graphite, against 86 K. Temperatures outside 50 to 650 °C count as those ends, and without graphite 9 of the 15 precursors didn't decompose below 650 °C. Most of the processes that grew the metal burn the ligands of Ru, Rh or Ir, and none confirms the model's growth from a chloride, or of a silicide or an aluminide. The model also missed our pass mark on published processes for Co, Cu, Ni, Pt, W and four nitrides, with no silicide or aluminide among them. They were listed beforehand, but the model was then changed after runs on closely related cycles, and a few weren't calculated. In rev-vdW-DF2 it grew the metal in 13 of 15 that did (7 if every adsorbate crowds every other, and 4 in RPBE), though two of those were only a Cu precursor's own decomposition. The count stayed at 13 until more of nitrogen's steps were added, which made it 14, but that came after these results had been seen, so the gain is no test. It grew the metal in just 2 of 12 more that had been set aside as poorer tests. It grew a conducting nitride in 2 of 10 that did, and only from 450 °C. Of 28 that gave an oxide, another nitride or nothing, it wrongly grew the conductor in 11 (4 with that crowding), and nothing in 14. With O₂ or O₃ as the only co-reactant, all 12 processes of Co, Cu, Ni and W really gave oxides, but it gave the metal in 7. It was off by a mean 122 K (23% of the absolute temperature; +89 K with its sign) in 11 lowest reported temperatures of growth, most of all on the nitrides, against 79 K for guessing their median. In 11 temperatures of decomposition, many only bounds and none on Cu or Ni, it was off by 264 K (51%; +264 K), or 135 K (26%; +84 K) with graphite, against 66 K. Those figures count as 650 °C the 2 that didn't grow below that, and the 7 that didn't decompose (1 with graphite)."], "members": [{"member": "Ir(C2H4)2Cp", "note": "Any metal from the precursor by itself grows at this compound face's rates, though it would soon cover the face, so such growth may be false. The precursor's carbon has no sink in the model's main runs, so any that stays shuts the face, and limits the growth by assumption. A lack of deposition by the precursor alone, or a window's upper end, is therefore no sign that it's stable. In the other limit, if its carbon can also become graphite with no barrier, which may be too easy, the precursor alone first goes on depositing at 400 °C in rev-vdW-DF2. Only bare C atoms and chains become graphite, so any other fragments can jam the face, and delay that by over 100 K.", "rev-vdW-DF2": 0.0, "r²SCAN+rVV10": 0.0, "RPBE": 0.0}, {"member": "Ir(CH2CHCH2)(CO)3", "note": "At 550 °C in RPBE the deposit's ratio of Si to Ir is over an eighth off 1, so some or all of it is another silicide or the metal, though it counts as IrSi. Any metal from the precursor by itself grows at this compound face's rates, though it would soon cover the face, so such growth may be false. The precursor's carbon has no sink in the model's main runs, so any that stays shuts the face, and limits the growth by assumption. A lack of deposition by the precursor alone, or a window's upper end, is therefore no sign that it's stable. In the other limit, if its carbon can also become graphite with no barrier, which may be too easy, the precursor alone first goes on depositing at 225 °C in rev-vdW-DF2. Only bare C atoms and chains become graphite, so any other fragments can jam the face, and delay that by over 100 K.", "rev-vdW-DF2": 0.0, "r²SCAN+rVV10": 0.0, "RPBE": 0.0}, {"member": "Ir(CH2CHCH2)3", "note": "Any metal from the precursor by itself grows at this compound face's rates, though it would soon cover the face, so such growth may be false. The precursor's carbon has no sink in the model's main runs, so any that stays shuts the face, and limits the growth by assumption. A lack of deposition by the precursor alone, or a window's upper end, is therefore no sign that it's stable. In the other limit, if its carbon can also become graphite with no barrier, which may be too easy, the precursor alone first goes on depositing at 225 °C in rev-vdW-DF2. Only bare C atoms and chains become graphite, so any other fragments can jam the face, and delay that by over 100 K.", "rev-vdW-DF2": 0.0, "r²SCAN+rVV10": 0.0, "RPBE": 0.0}, {"member": "Ir(EtCp)(cod)", "note": "Any metal from the precursor by itself grows at this compound face's rates, though it would soon cover the face, so such growth may be false. The precursor's carbon has no sink in the model's main runs, so any that stays shuts the face, and limits the growth by assumption. A lack of deposition by the precursor alone, or a window's upper end, is therefore no sign that it's stable. In the other limit, if its carbon can also become graphite with no barrier, which may be too easy, the precursor alone first goes on depositing at 500 °C in rev-vdW-DF2. Only bare C atoms and chains become graphite, so any other fragments can jam the face, and delay that by over 100 K.", "rev-vdW-DF2": 0.0, "r²SCAN+rVV10": 0.0, "RPBE": 0.0}, {"member": "Ir(Me-amd)(CO)2", "note": "Any metal from the precursor by itself grows at this compound face's rates, though it would soon cover the face, so such growth may be false. As the precursor lands, a ligand already lets go of much of its hold on the metal, so its binding includes that, and its first barriers aren't those of the whole molecule. Whether a search finds such a form is partly chance, and can make similar precursors' binding differ by over 2 eV. The precursor's carbon has no sink in the model's main runs, so any that stays shuts the face, and limits the growth by assumption. A lack of deposition by the precursor alone, or a window's upper end, is therefore no sign that it's stable. In the other limit, if its carbon can also become graphite with no barrier, which may be too easy, the precursor alone first goes on depositing at 225 °C in rev-vdW-DF2. Only bare C atoms and chains become graphite, so any other fragments can jam the face, and delay that by over 100 K.", "rev-vdW-DF2": 0.0, "r²SCAN+rVV10": 0.0, "RPBE": 0.0}, {"member": "Ir(acac)(CO)2", "note": "Any metal from the precursor by itself grows at this compound face's rates, though it would soon cover the face, so such growth may be false. As the precursor lands, a ligand already lets go of much of its hold on the metal, so its binding includes that, and its first barriers aren't those of the whole molecule. Whether a search finds such a form is partly chance, and can make similar precursors' binding differ by over 2 eV. The precursor's carbon has no sink in the model's main runs, so any that stays shuts the face, and limits the growth by assumption. A lack of deposition by the precursor alone, or a window's upper end, is therefore no sign that it's stable. In the other limit, if its carbon can also become graphite with no barrier, which may be too easy, the precursor alone first goes on depositing at 550 °C in rev-vdW-DF2. Only bare C atoms and chains become graphite, so any other fragments can jam the face, and delay that by over 100 K. In rev-vdW-DF2 at 350 to 400 °C a dose converts or removes nearly all of the main solid in the one layer within reach, so with a deeper reach it might go on. Near or below the simulated amounts of O*, DFT's layers rebuild the face or react, so their saturation is unsure, and a real face may go on reacting.", "rev-vdW-DF2": 0.0, "r²SCAN+rVV10": 0.0, "RPBE": 0.0}, {"member": "Ir(acac)3", "note": "Any metal from the precursor by itself grows at this compound face's rates, though it would soon cover the face, so such growth may be false. The precursor's carbon has no sink in the model's main runs, so any that stays shuts the face, and limits the growth by assumption. A lack of deposition by the precursor alone, or a window's upper end, is therefore no sign that it's stable. In the other limit, if its carbon can also become graphite with no barrier, which may be too easy, the precursor alone first goes on depositing at 250 °C in rev-vdW-DF2. Only bare C atoms and chains become graphite, so any other fragments can jam the face, and delay that by over 100 K. In rev-vdW-DF2 at 350 °C a dose converts or removes nearly all of the main solid in the one layer within reach, so with a deeper reach it might go on.", "rev-vdW-DF2": 0.0, "r²SCAN+rVV10": 0.0, "RPBE": 0.0}, {"member": "IrCl(CO)3", "note": "At 175 °C in RPBE the deposit's ratio of Si to Ir is over an eighth off 1, so some or all of it is another silicide or the metal, though it counts as IrSi. Any metal from the precursor by itself grows at this compound face's rates, though it would soon cover the face, so such growth may be false. The precursor's carbon has no sink in the model's main runs, so any that stays shuts the face, and limits the growth by assumption. A lack of deposition by the precursor alone, or a window's upper end, is therefore no sign that it's stable. In the other limit, if its carbon can also become graphite with no barrier, which may be too easy, the precursor alone first goes on depositing at 325 °C in rev-vdW-DF2. Only bare C atoms and chains become graphite, so any other fragments can jam the face, and delay that by over 100 K. Growth counts as self-limited at 325 °C in rev-vdW-DF2, but may not be saturated, since at up to 100 K less the deposit rises steeply with a longer dose. At 200 °C in r²SCAN+rVV10, where no growth is given, Ir starts to deposit within 200 more cycles, though perhaps not as the pure film. A functional was run so long at one temperature at most, so growth may start late at others too. In rev-vdW-DF2 at 325 to 400 °C a dose converts or removes nearly all of the main solid in the one layer within reach, so with a deeper reach it might go on.", "rev-vdW-DF2": 0.0, "r²SCAN+rVV10": 0.0}, {"member": "IrCl3", "note": "At 225 to 250 °C in RPBE the deposit's ratio of Si to Ir is over an eighth off 1, so some or all of it is another silicide or the metal, though it counts as IrSi. Any metal from the precursor by itself grows at this compound face's rates, though it would soon cover the face, so such growth may be false. In rev-vdW-DF2, if it is as volatile as IrI3, IrCl3's dose is over 10,000 times its vapour pressure at 50 to 600 °C, so it would probably just condense there. The model doesn't let it, so any growth there may be false. In rev-vdW-DF2 at 175 to 300 °C a dose converts or removes nearly all of the main solid in the one layer within reach, so with a deeper reach it might go on. Near or below the simulated amounts of Cl*, DFT's layers rebuild the face or react, so their saturation is unsure, and a real face may go on reacting.", "rev-vdW-DF2": 0.0, "r²SCAN+rVV10": 0.0, "RPBE": 0.0}, {"member": "IrCp(CO)2", "note": "Any metal from the precursor by itself grows at this compound face's rates, though it would soon cover the face, so such growth may be false. As the precursor lands, a ligand already lets go of much of its hold on the metal, so its binding includes that, and its first barriers aren't those of the whole molecule. Whether a search finds such a form is partly chance, and can make similar precursors' binding differ by over 2 eV. The precursor's carbon has no sink in the model's main runs, so any that stays shuts the face, and limits the growth by assumption. A lack of deposition by the precursor alone, or a window's upper end, is therefore no sign that it's stable. In the other limit, if its carbon can also become graphite with no barrier, which may be too easy, the precursor alone first goes on depositing at 350 °C in rev-vdW-DF2. Only bare C atoms and chains become graphite, so any other fragments can jam the face, and delay that by over 100 K.", "rev-vdW-DF2": 0.0, "r²SCAN+rVV10": 0.0, "RPBE": 0.0}, {"member": "IrF6", "note": "With shared crowding, 0 K. At 75 °C in rev-vdW-DF2; 125 °C in r²SCAN+rVV10; 175 °C in RPBE the deposit's ratio of Si to Ir is over an eighth off 1, so some or all of it is another silicide or the metal, though it counts as IrSi. IrF4 leaves as fast as its vapour pressure in the model allows at 50 °C in r²SCAN+rVV10; 50 to 75 °C in optB88-vdW. That rate is an upper bound, and the pressure can be several powers of ten off, so any etching, onset or end of growth there is unsure. In rev-vdW-DF2 at 75 °C more of the metal goes into Ir4Si5 than into IrSi. It counts as the film because the whole deposit is within 9 at.% of its composition. In rev-vdW-DF2 at 75 to 400 °C a dose converts or removes nearly all of the main solid in the one layer within reach, so with a deeper reach it might go on. Near or below the simulated amounts of F*, DFT's layers rebuild the face or react, so their saturation is unsure, and a real face may go on reacting.", "rev-vdW-DF2": 25.0, "r²SCAN+rVV10": 25.0, "RPBE": 50.0}, {"member": "IrH(PF3)4", "note": "Any metal from the precursor by itself grows at this compound face's rates, though it would soon cover the face, so such growth may be false. Growth counts as self-limited at 625 to 650 °C in rev-vdW-DF2, though it's unlimited at a lower temperature. Only thresholds tell the two apart, so it may still rise in step with the dose. Near or below the simulated amounts of P*, DFT's layers rebuild the face or react, so their saturation is unsure, and a real face may go on reacting.", "rev-vdW-DF2": 0.0, "r²SCAN+rVV10": 0.0, "RPBE": 0.0}]}]}